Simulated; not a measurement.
{"property": "binding of a point defect to a dislocation", "host": "Ta", "host_structure": "bcc", "dislocation": "1/2⟨111⟩ screw dislocation", "burgers_vector": "1/2⟨111⟩, 2.84 Å long", "line": "⟨111⟩", "defect": "W in place of Ta", "series": ["Substitutes for Ta, and its vacancy, at the 1/2⟨111⟩ screw dislocation in Ta, by defect", "W in place of Ta at the dislocations of Ta, by dislocation", "Substitutional W at the 1/2⟨111⟩ screw dislocation in bcc elements, by host"], "definition": "The defect's energy in the perfect crystal less that at its best place found at the core, each over the same cell without it, so that a positive value means attraction. The defect is defined by the atoms added and removed, and may take any shape.", "cell": "A periodic cell of 405 atoms, 8.5 Å long along the line, has two straight dislocations of opposite sign. Each lies 20 Å from the nearest other, and the cell was strained to cancel its mean normal stresses across the line, which leaves shear stresses of up to 0.2 GPa. One dislocation takes the defect.", "method": "Plane-wave PAW DFT in our DFT code, at 0 K, with no vibrations or spin–orbit coupling. Every run has a cutoff of 330 eV (the middle of its fade, and below the program's default for many elements), with our DFT code's larger frozen core for Ta, and Gaussian smearing of 0.25 eV. PBEsol relaxed the structures, at its own lattice. The values in r²SCAN and RPBE are single points on those, scaled to each one's own volume. Each supercell's energy follows our DFT code's search for lower electronic states, magnetic ones included. The reference is a perfect supercell of 216 atoms with the same length along the line. Forces are under 0.02 eV/Å, with the atoms over 11 Å across the line from the defect held, on a 1×1×2 k-mesh that is shifted by a quarter step. Half-shifted meshes of 2×2×7 and 3×3×7 in the two cells, run from the same moments with no new search, change PBEsol's binding by +0.00 eV, which is added to each method's value. They also decide between places within 0.08 eV.", "search": "At the core the learned potential PET-MAD made 29 relaxations, from unlike sites and from random leaps. DFT relaxed 5 structures: the lowest of those and some sites picked for their strain or bonding. The perfect crystal was searched likewise, with 1 in DFT.", "known_errors": "This kind of calculation narrowly missed its check against measurements. r²SCAN gave 9 of 13 bindings within a factor of 1.5 (median error 18%), while H in Al, N in Fe, O in Ta and Ag in Al were 36 to 70% too weak. Differences between like cases had 13 of 16 signs right, but a median error of 53%, where 50% was allowed. That covers only the hosts Al, Fe, Ni, Cu, Ag, Ta and W. In a test with embedded-atom potentials, this cell bound a vacancy 1% more strongly in W and 7% more strongly in Fe than a cell over twice as wide. In 5 DFT repeats, a line at least half as long again changed the binding by 0.015 eV (3%) on average. In 11 random cases, a search twice as wide and from another seed changed none by over 0.03 eV (3%). On nine bindings in Al, Cu, Mo and W, eight of them in smaller cells, r²SCAN in VASP differed by 0.012 eV (2%) on average, and by at most 0.035 eV (9%). On 27 in Al, Nb and Ta it differed by 0.029 eV (4%) on average, and most for Fe, whose moments differed too: by 0.12 eV (14%) in Ta, and by 0.23 eV in Nb, where our DFT code found no binding. In 58 tests of r²SCAN, PBEsol and RPBE on small cells, these settings gave forces within 0.5% of those at 600 eV with the default cores.", "doubts": ["Some of these results are doubtful; see the notes after them."], "binding_energy_eV": {"PBEsol": -0.01, "r²SCAN": -0.01, "RPBE": 0.0}, "agreement": "At least one is within 0.03 eV of zero, so the sign is unsure. They span 0.01 eV, or 150% of their mean size.", "by_place": {"about": "PBEsol's binding at each unlike place that it relaxed, on the relaxations' mesh, plus the finer meshes' change of the best place's binding. So the other rows can be 0.1 eV off.", "columns": ["x from the core's middle (Å)", "y", "the clean site's volume (% over the crystal's)", "nearest atoms", "binding (eV)"], "rows": [[-1.6, -5.6, -0.3, "14 Ta at 2.73–3.40 Å", -0.01], [-9.6, -10.2, 0.1, "14 Ta at 2.79–3.31 Å", -0.01, "between the dislocations"], [-5.6, -3.2, 0.6, "14 Ta at 2.75–3.40 Å", -0.06], [2.5, 1.4, 0.6, "12 Ta at 2.73–3.32 Å", -0.09], [-0.2, 1.4, 2.5, "12 Ta at 2.74–3.32 Å", -0.26]]}, "structures_in_PBEsol": {"about": "Of the main states. Atoms are given in Å from the guest, with z along the line, and at the core y normal to {110}. The crystal's nearest neighbours are 2.84 Å apart. A Löwdin charge depends on its basis, and suits only a comparison of the two places.", "clean_core": {"atoms_unlike_the_crystal's_by_common_neighbour_analysis_in_2.84_ang_of_line": {"other": 3}}, "at_the_core": {"ang_from_the_core's_middle": 5.8, "clean_site's_Voronoi_volume_percent_over_the_crystal's": -0.3, "nearest_atoms": "14 Ta at 2.73–3.40 Å", "ang_off_its_site": 0.0, "host_atoms_that_moved_over_0.3_bonds": 0, "Lowdin_charge_e": 0.13, "moment_added_to_the_cell_muB": 0.0, "atoms": ["W 0.00 0.00 0.00", "Ta 1.33 2.24 -0.83", "Ta -1.32 2.29 0.77", "Ta 1.33 -2.28 -0.85", "Ta -1.31 -2.28 0.88", "Ta 0.01 0.00 -2.81", "Ta -0.01 0.00 2.81", "Ta -2.64 0.01 -1.10", "Ta 2.66 0.00 1.13", "Ta -2.69 0.01 1.74", "Ta 2.71 0.00 -1.71", "Ta -1.33 -2.32 -1.96", "Ta 1.35 2.29 2.01", "Ta 1.35 -2.33 1.99", "Ta -1.33 2.34 -2.08"]}, "in_the_perfect_crystal": {"nearest_atoms": "14 Ta at 2.80–3.30 Å", "ang_off_its_site": 0.0, "host_atoms_that_moved_over_0.3_bonds": 0, "Lowdin_charge_e": 0.12, "moment_added_to_the_cell_muB": 0.0, "atoms": ["W 0.00 0.00 0.00", "Ta 1.32 2.28 -0.93", "Ta -1.32 -2.28 0.93", "Ta -1.32 2.29 0.93", "Ta 1.32 -2.29 -0.93", "Ta -2.64 0.00 -0.94", "Ta 2.64 0.00 0.94", "Ta 0.00 0.00 2.81", "Ta 0.00 0.00 -2.81", "Ta -1.34 -2.33 -1.90", "Ta 1.34 2.33 1.90", "Ta 1.34 -2.33 1.91", "Ta -2.69 0.00 1.91", "Ta -1.34 2.33 -1.91", "Ta 2.69 0.00 -1.91"]}}, "notes_on_the_results": {"doubts": ["The defect is hardly bound or is repelled, so the value is only that of the best place tried, 6 Å from the core's middle, and would tend to zero farther out."]}, "run_times": ["PBEsol relaxation of the host alone in the dipole's cell, with a search for lower electronic states, in our DFT code (405 atoms): 93 s on one H100.", "a search of a defect's sites and shapes, with the learned potential PET-MAD, 2 runs (216 to 405 atoms): 64 to 74 s each on 16 vCPUs (Intel Xeon).", "PBEsol relaxation of the defect in the dipole's cell, with a search for lower electronic states, in our DFT code, 5 runs (405 atoms): 80 to 90 s each on one H100.", "PBEsol single point of the host alone in the dipole's cell, on a finer mesh, in our DFT code (405 atoms): 29 s on one H200.", "PBEsol single point of the defect in the dipole's cell, on a finer mesh, in our DFT code, 3 runs (405 atoms): 27 to 28 s each on one H100.", "r²SCAN single point of the defect in the dipole's cell, with a search for lower electronic states, in our DFT code (405 atoms): 121 s on one H100.", "r²SCAN single point of the host alone in the dipole's cell, with a search for lower electronic states, in our DFT code (405 atoms): 117 s on one H200.", "RPBE single point of the defect in the dipole's cell, with a search for lower electronic states, in our DFT code (405 atoms): 67 s on one H100.", "RPBE single point of the host alone in the dipole's cell, with a search for lower electronic states, in our DFT code (405 atoms): 63 s on one H200.", "PBEsol relaxation of the host alone in the perfect supercell, with a search for lower electronic states, in our DFT code (216 atoms): 680 s on 16 vCPUs (AMD EPYC).", "PBEsol relaxation of the defect in the perfect supercell, with a search for lower electronic states, in our DFT code (216 atoms): 1,113 s on 16 vCPUs (AMD EPYC).", "PBEsol single point of the host alone in the perfect supercell, on a finer mesh, in our DFT code (216 atoms): 20 s on one H200.", "PBEsol single point of the defect in the perfect supercell, on a finer mesh, in our DFT code (216 atoms): 18 s on one H100.", "r²SCAN single point of the defect in the perfect supercell, with a search for lower electronic states, in our DFT code (216 atoms): 2,323 s on 16 vCPUs (Intel Xeon).", "r²SCAN single point of the host alone in the perfect supercell, with a search for lower electronic states, in our DFT code (216 atoms): 1,587 s on 16 vCPUs (AMD EPYC).", "RPBE single point of the defect in the perfect supercell, with a search for lower electronic states, in our DFT code (216 atoms): 763 s on 16 vCPUs (AMD EPYC).", "RPBE single point of the host alone in the perfect supercell, with a search for lower electronic states, in our DFT code (216 atoms): 688 s on 16 vCPUs (AMD EPYC)."]}